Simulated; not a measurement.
{"formula": "Cs6AlAs3", "space_group": "P2_1/m", "property": "band gap", "method": {"name": "HSE06, without phonons or spin–orbit coupling, but for the values that name the coupling", "program": "dft", "known_error": "In our tests on 150 semiconductors to which it gave 1 to 4 eV, HSE06 missed the measured gap by 0.3 eV on average, and was up to about 1 eV too narrow in ionic ones."}, "notes": ["Coordinates of k are in the reciprocal axes of the conventional cell."], "values": {"band_gap_eV": 1.38, "gap_type": "indirect", "valence_top_at": "zone-boundary point k = (0.5, 0, 0)", "conduction_bottom_at": "Γ", "least_direct_gap_eV": 1.49, "least_direct_gap_at": "Γ", "band_gap_with_spin_orbit_eV": 1.38}, "structure": {"cell": {"a": 10.245, "b": 6.253, "c": 11.94, "beta": 101.23}, "sites": [["Cs", "2e", 0.042, 0.25, 0.077], ["Cs", "2e", 0.0549, 0.25, 0.4491], ["Cs", "2e", 0.3696, 0.25, 0.983], ["Cs", "2e", 0.3864, 0.25, 0.3238], ["Cs", "2e", 0.4009, 0.25, 0.6356], ["Cs", "2e", 0.7476, 0.25, 0.2183], ["Al", "2e", 0.8272, 0.25, 0.7222], ["As", "2e", 0.0682, 0.25, 0.7677], ["As", "2e", 0.695, 0.25, 0.8743], ["As", "2e", 0.7144, 0.25, 0.5235]], "relaxed_in": "r²SCAN+rVV10", "starting_structure": "a guess, made by putting other elements into another crystal's structure, and relaxing or resizing it with learned potentials"}, "ground_state": {"method": "r²SCAN+rVV10", "program": "dft", "energy_above_hull_meV_per_atom": 0, "band_gap_eV": 1.15, "magnetic_order": "none"}, "notes_on_the_results": {"notes": ["Spin–orbit coupling doesn't change the gap in r²SCAN on this structure, and so is taken not to change HSE06's."]}, "run_times": {"this_property": ["HSE06 single point with band energies (20 atoms, 18 k-points, bands at 6 k-points): 33 s on 32 vCPUs (Intel Xeon).", "r²SCAN single point (20 atoms, 18 k-points): 28 s on 4 vCPUs (Intel Xeon).", "r²SCAN single point (20 atoms, 54 k-points): 17 s on 16 vCPUs (Intel Xeon).", "r²SCAN single point with band energies, 2 runs (20 atoms, 18 k-points): 14 s (bands at 21 k-points) and 32 s (bands at 47 k-points) on 16 vCPUs (Intel Xeon).", "r²SCAN+SOC single point with band energies (20 atoms, 18 k-points, with a search for the band edges over many further k-points): 41 s on 16 vCPUs (Intel Xeon).", "Together these used 47 vCPU-minutes.", "Of these, the runs added for a study of the band edges with spin–orbit coupling (methods run: r²SCAN, r²SCAN+SOC) used 30 vCPU-minutes.", "A calculation may also rest on runs that weren't added for it."]}}